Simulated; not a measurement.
{"series": "Local modes of an atom on a site of Ge in SiGe, ordered as zinc blende (the real alloy is random)", "what_changes": "the atom, with its charge", "about": "These values are gathered from the members' own records, and the series may have further members that aren't given here. A pair of members is compared in the methods that have both. The methods disagree on it if two put it in opposite orders, each by more than any stated margin, and it's otherwise too close to tell if one is within that margin. Signs are counted likewise. A percentage is null where the mean size is within the margin. Agreement between methods doesn't show that they're right.", "quantities": [{"quantity": "the harmonic wavenumber of the highest local vibrational mode of the defect's light atoms and their neighbours, in cm⁻¹", "methods_and_checks": ["Plane-wave PAW DFT in VASP, by finite displacements, in cells of 64 to 224 sites. Each method relaxes the defect itself, on one fixed lattice. A mode counts as local only outside the host's phonon bands, so a defect with none may still vibrate faster than one whose mode lies in a gap between them. Another method's value is for the mode that is highest in r²SCAN, though it may not be that method's own highest. It's r²SCAN's value times their ratio, which may be from a smaller cell or fewer k-points. A small v is a vacancy. For modes of heavier atoms, r²SCAN passed a check against 45 measured lines in semiconductors, with none in an oxide. It found no mode for one. Its harmonic values of the rest were 2.0% off on average and 9% at worst, and its changes between defects in one host were 8% off, with the right sign in 269 of the 270 that were over 3%. HSE06 was about 2% off, and PBEsol and RPBE 3 to 4% too low."], "members": [{"member": "B_Ge(-1)", "note": "In r²SCAN it lies 42% above the host's phonon bands. The light atom with the largest share is B (81%), which is nearest to Si at 2.10 Å and Si at 2.10 Å.", "r²SCAN": 591.0, "HSE06": 604.0, "PBEsol": 592.0, "RPBE": 599.0}, {"member": "P_Ge(+1)", "note": "In r²SCAN it lies 2% above the host's phonon bands. The light atom with the largest share is P (17%), which is nearest to Si at 2.36 Å and Si at 2.36 Å.", "r²SCAN": 424.0, "HSE06": 433.0, "PBEsol": 415.0, "RPBE": 422.0}], "agreement": {"margin": 10.0, "all methods": {"on_each_member's_sign": {"agree": 2, "disagree": 0}, "on_each_pair's_order": {"agree": 1, "disagree": 0}}, "HSE06 against r²SCAN": {"on_each_member's_sign": {"agree": 2, "disagree": 0}, "on_each_pair's_order": {"agree": 1, "disagree": 0}, "mean_difference": 11.0, "mean_absolute_difference_as_percent_of_the_mean_size": 2.2, "mean_absolute_difference_in_changes_between_members_as_percent_of_their_mean_size": 2.4}, "PBEsol against r²SCAN": {"on_each_member's_sign": {"agree": 2, "disagree": 0}, "on_each_pair's_order": {"agree": 1, "disagree": 0}, "mean_difference": -4.0, "mean_absolute_difference_as_percent_of_the_mean_size": 1.0, "mean_absolute_difference_in_changes_between_members_as_percent_of_their_mean_size": 6.0}, "RPBE against r²SCAN": {"on_each_member's_sign": {"agree": 2, "disagree": 0}, "on_each_pair's_order": {"agree": 1, "disagree": 0}, "mean_difference": 3.0, "mean_absolute_difference_as_percent_of_the_mean_size": 1.0, "mean_absolute_difference_in_changes_between_members_as_percent_of_their_mean_size": 6.0}}}]}